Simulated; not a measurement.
{"formula": "Ba7Nb6O21", "space_group": "R-3m", "property": "orbital make-up of the electronic states", "method": {"name": "r²SCAN, with Löwdin's projections of the states", "program": "our DFT code", "known_error": "In our tests on 61 crystals, our DFT code and VASP agreed within 0.05 eV on a centre and 1 point on a share nine times in ten, but another choice of orbitals often changes a share by 10 to 60% of itself, and typically moves a centre by 0.1 eV, or by 0.3 for an early metal's d and 0.7 for a metal's p."}, "notes": ["Our DFT code projects the states on free atoms' orbitals, made orthogonal by Löwdin's method, and our own script averages over energy, so counts and shares are approximate.", "A shell's centre is the mean energy of the middle 80% of its filled states, over all its element's atoms, and its marks are the means around their 10% and 90% points. Its count includes its share of the bonds, so a formally empty shell has one too.", "What a shell has below the lowest energy that is counted, as in the 2s bands of N, O and F, is left out, so its count can be short.", "Energies are from the Fermi level, and states are counted down to −12 eV, or −17 for Ba 5p. A shell may have gaps between its marks, so its centre is a mean and needn't be a level. Weight in a distant band can pull a mark far out, and the centre too.", "Densities of states are of both spins, and are converged to about 5%, except beside narrow peaks and in dips. Those at the Fermi level are averaged over about 0.1 eV, so beside a steep edge they take in its tail.", "The rest of the states lies in shells that aren't named, such as most elements' outer s, or in no orbital, as between the atoms. Most metals' empty p shells aren't projected on, so their neighbours' counts and shares take in part of that weight.", "The empty d shell of Ba is projected on for the shares, and not for the counts.", "The d shell of Ba is wide enough to take in part of the neighbours' states, so its weight at the Fermi level can be too high.", "These states are calculated without spin–orbit coupling, which would split Ba 5p."], "structure": {"cell": {"a": 5.805, "c": 49.667}, "sites": [["Ba", "3a", 0, 0, 0], ["Ba", "6c", 0, 0, 0.1498], ["Ba", "6c", 0, 0, 0.2355], ["Ba", "6c", 0, 0, 0.382], ["Nb", "6c", 0, 0, 0.0723], ["Nb", "6c", 0, 0, 0.3097], ["Nb", "6c", 0, 0, 0.4562], ["O", "9e", 0.5, 0, 0], ["O", "18h", 0.1635, 0.8365, 0.4731], ["O", "18h", 0.1647, 0.8353, 0.0931], ["O", "18h", 0.1658, 0.8342, 0.9532]], "relaxed_in": "r²SCAN", "starting_structure": "a guess, made by putting other elements into another crystal's structure, and relaxing or resizing it with learned potentials"}, "values": {"filled_shells": {"Ba 5p": {"electrons_per_atom": 5.9, "centre_eV": -13.33, "lower_mark_eV": -13.7, "upper_mark_eV": -11.8}, "Nb 4d": {"electrons_per_atom": 2.7, "centre_eV": -5.96, "lower_mark_eV": -7.5, "upper_mark_eV": -2.1}, "O 2p": {"electrons_per_atom": 5.0, "centre_eV": -4.96, "lower_mark_eV": -6.9, "upper_mark_eV": -3.6}}, "states_at_the_fermi_level_per_eV_per_atom": 0.12, "mean_states_per_eV_per_atom_in_ranges_from_the_fermi_level": {"−1.5 to 0 eV": 0.039, "−0.3 to 0 eV": 0.18, "0 to 0.3 eV": 0.11, "0 to 1.5 eV": 0.29}, "shares_at_the_fermi_level_percent": {"Nb 4d": 82, "O 2p": 14, "Ba 5d": 3, "the rest": 2}, "states_at_the_fermi_level_per_eV_per_atom_of_its_element": {"Ba 5d": 0.017, "Nb 4d": 0.57, "O 2p": 0.028}}, "ground_state": {"method": "r²SCAN", "program": "our DFT code", "energy_above_hull_meV_per_atom": 0, "magnetic_order": "none"}, "notes_on_the_results": {"notes": ["Within 1.5 eV of the Fermi level the density of states, per eV and atom and averaged over about 0.1 eV, is highest (0.69) at +1.45 eV. Unaveraged, it is under 0.002, as in a gap or a very light band, from about −3.09 to −0.39 eV.", "The remaining notes are on the crystal's structure and ground state.", "The ground state's Fermi level lies about 0.4 eV above a gap of about 2.7 eV, with 2 electrons between them for every 34 atoms."]}, "run_times": {"this_property": ["Our DFT code, r²SCAN single point with density of states, 2 runs (34 atoms, 7×7×7 k-mesh, 13×13×13 k-mesh for the density of states): 2.6 to 3.6 min each on 16 vCPUs (AMD EPYC).", "Of these, the runs added for the analysis of the shells (methods run: r²SCAN) used 41 vCPU-minutes.", "Of these, the runs added for the analysis of the Fermi level (methods run: r²SCAN) used 58 vCPU-minutes.", "A calculation may also rest on runs that weren't added for it."]}}